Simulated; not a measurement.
{"title": "The binding of Ti–Ti pairs in CuAl₂", "host": {"structure": "the θ phase", "space_group": "I4/mcm (140)", "sites_in_the_supercell": 96, "its_shortest_side_Å": 12.0}, "method": "Plane-wave PAW DFT in VASP 6.6.1, at 0 K and with no zero-point energy, in one periodic supercell of the ideal crystal. The learned potential PET-MAD proposed starts, and r²SCAN relaxed them. PBEsol and RPBE are single points on those structures, scaled to each one's own volume, and might themselves prefer others. All three share r²SCAN's corrections for a denser k-mesh and for elastic images. Relaxations were at a fixed lattice, at 420 eV on a 2×2×2 shifted mesh. The pairs' began shaken, and any symmetry that they nearly ended with was then made exact. The guests' values are from final single points at 500 eV, on a 4×4×4 shifted mesh, with Gaussian smearing of 0.2 eV extrapolated to none. The denser mesh is 6×6×6 shifted, with r²SCAN's density held, so VASP warns of its stress and forces, which aren't used. The ratios of the host's axes are r²SCAN's in our DFT code, another code. The potential relaxed 23 placings of the pair, and r²SCAN 4 of those: the nearest few, and the potential's lowest. So a lower form, or a bound one further apart, can have been missed. Sites are compared without the correction for images, in the limit where the host is rich in Al, and another composition can favour another site. Alone, Ti was first relaxed without spin, and then given a starting moment in the final point. No lone moment over 0.15 μB lasted, and the pairs ran without spin. A run with spin began with a few cycles of PBEsol+U, which aren't meant to converge, so that its moments started full. No value has a U.", "definitions": "A binding energy is the total energy of the two lone guests' cells, less that of the pair's cell and the perfect one, so it's positive where they attract. It's corrected for each cell's elastic energy with its periodic images, by point dipoles in an anisotropic continuum, from r²SCAN's stresses and stiffness in all three methods. Each guest is on the site that r²SCAN found lowest for it alone, of those listed as tried, and may shift in a pair. Only the lowest place of each sort is given, and another, such as a second kind of void, can lie within 0.03 eV. The host lacks only the atoms that the guests replace. No further vacancy, antisite or third guest takes part, and nothing precipitates, though any of those may lie far lower. Spins are collinear, with no spin–orbit coupling. A relaxation volume is that by which the free crystal would swell, and a moment is that in the atom's own sphere. A guest's neighbours are the host's atoms up to 0.35 Å beyond its nearest. A lone guest's offset of under 0.1 Å from its site may only be left from a shaken start.", "lab_check": "Pairs in compounds haven't been checked against measurements.", "known_errors": "The cell's size is probably the largest error. Going from 108 to 256 atoms moved r²SCAN's binding energy of the closest pair by 0.004 eV (2%) for Al–Al in Cu and 0.005 (10%) for Cu–Cu in Al, but by 0.08 (48%) for Ti–O in Al, whose greatest fell by 0.06 (60%). So one of under about 0.1 eV may be the cell's, even where the methods agree. Relaxing at the coarser settings can leave 0.02 eV, which is 20% of a weak binding of 0.1 eV. In five cases, denser meshes moved r²SCAN's by up to 0.024 eV (at most 14% of a case's largest), and the other two methods', with the shared correction, by up to 0.04 (at most 42%). In two, a higher cutoff with harder datasets moved them by up to 0.008 eV (5%). Those tests moved a lone guest's relaxation volume by up to 1.3 Å³ (20%). A harder search with the same potential, from another seed, found no lower pair in 6 of 6 cases. All these tests were in Al or Cu, but for one of the self-consistent mesh in Mo. Halving the smearing moves a binding energy by 0.005 eV on average (5% of a weak one), and by up to 0.025. No second code has repeated these values.", "host's_volume_per_atom_Å³": {"r²SCAN": 14.35, "PBEsol": 14.46, "RPBE": 15.27}, "lone_guests_in_r²SCAN": {"Ti": {"site": "in place of Al", "other_sites_tried_eV_above_it": {"in place of Cu": 1.25}, "neighbours_Å": "4 Cu at 2.67, 1 Al at 2.69, 2 Al at 2.90, 4 Al at 2.97", "off_its_site_Å": 0.18, "Bader_charge": 1.12, "moment_μB": 0.14, "relaxation_volume_Å³": 0.8, "principal_elastic_dipoles_eV": [-2.2, 1.4, 2.4]}}, "pairs": [{"distance_Å": 2.72, "binding_energy_eV": {"r²SCAN": -0.071, "PBEsol": -0.017, "RPBE": -0.053}, "of_which_the_corrections_eV": {"for_images": 0.0, "to_the_densest_mesh": 0.039}, "r²SCAN": {"their_sites'_distance_Å": 2.69, "shared_neighbours": 0, "change_in_relaxation_volume_Å³": 0.4, "host's_largest_move_Å": 0.09, "first Ti": {"neighbours_Å": "4 Cu at 2.62, 2 Al at 2.84", "off_its_site_Å": 0.01, "Bader_charge": 1.09}, "second Ti": {"neighbours_Å": "4 Cu at 2.62, 2 Al at 2.84", "off_its_site_Å": 0.01, "Bader_charge": 1.09}}}, {"distance_Å": 2.92, "binding_energy_eV": {"r²SCAN": 0.148, "PBEsol": 0.146, "RPBE": 0.123}, "of_which_the_corrections_eV": {"for_images": 0.003, "to_the_densest_mesh": 0.067}, "r²SCAN": {"their_sites'_distance_Å": 2.85, "shared_neighbours": 2, "change_in_relaxation_volume_Å³": 0.0, "host's_largest_move_Å": 0.12, "first Ti": {"neighbours_Å": "2 Cu at 2.65, 2 Cu at 2.67, 1 Al at 2.73, 1 Al at 2.87, 2 Al at 2.96", "off_its_site_Å": 0.09, "Bader_charge": 1.11}, "second Ti": {"neighbours_Å": "2 Cu at 2.65, 2 Cu at 2.67, 1 Al at 2.73, 1 Al at 2.87, 2 Al at 2.96", "off_its_site_Å": 0.09, "Bader_charge": 1.11}}}, {"distance_Å": 3.37, "binding_energy_eV": {"r²SCAN": 0.039, "PBEsol": 0.061, "RPBE": 0.063}, "of_which_the_corrections_eV": {"for_images": 0.01, "to_the_densest_mesh": 0.044}, "r²SCAN": {"their_sites'_distance_Å": 3.19, "shared_neighbours": 4, "change_in_relaxation_volume_Å³": 0.2, "host's_largest_move_Å": 0.25, "first Ti": {"neighbours_Å": "2 Cu at 2.64, 2 Cu at 2.66, 1 Al at 2.70, 2 Al at 2.88, 2 Al at 2.95, 2 Al at 2.98", "off_its_site_Å": 0.1, "Bader_charge": 1.14}, "second Ti": {"neighbours_Å": "2 Cu at 2.66, 1 Al at 2.68, 2 Cu at 2.70, 2 Al at 2.90, 4 Al at 2.95", "off_its_site_Å": 0.25, "Bader_charge": 1.11}}}, {"distance_Å": 5.04, "binding_energy_eV": {"r²SCAN": 0.006, "PBEsol": 0.005, "RPBE": 0.007}, "of_which_the_corrections_eV": {"for_images": 0.004, "to_the_densest_mesh": 0.025}, "r²SCAN": {"their_sites'_distance_Å": 4.74, "shared_neighbours": 1, "change_in_relaxation_volume_Å³": 0.1, "host's_largest_move_Å": 0.21, "first Ti": {"neighbours_Å": "1 Cu at 2.66, 2 Cu at 2.67, 1 Cu at 2.68, 1 Al at 2.68, 1 Al at 2.90, 1 Al at 2.92, 1 Al at 2.94, 2 Al at 2.95, 1 Al at 2.97", "off_its_site_Å": 0.22, "Bader_charge": 1.12}, "second Ti": {"neighbours_Å": "1 Cu at 2.66, 2 Cu at 2.67, 1 Cu at 2.68, 1 Al at 2.68, 1 Al at 2.90, 1 Al at 2.92, 1 Al at 2.94, 2 Al at 2.95, 1 Al at 2.97", "off_its_site_Å": 0.22, "Bader_charge": 1.12}}}], "greatest_binding_energy_of_these_eV": {"r²SCAN": 0.148, "PBEsol": 0.146, "RPBE": 0.123}, "the_methods'_agreement": {"the_closest_form": "repels in r²SCAN and RPBE; is within 0.02 eV of no binding in PBEsol", "each_method's_lowest_form": "attracts in r²SCAN, PBEsol and RPBE", "methods_that_prefer_another_form_than_r²SCAN's_by_over_0.02_eV": "none"}, "pairing_constant": {"about": "The number of pairs over the product of the lone guests' numbers, all three counted per host atom, in a dilute solution at equilibrium. It's summed over the listed forms that bind, each by its number of orientations, and has no vibrational or magnetic entropy, so it's good only to an order of magnitude at best. It's less sure where a lone guest rattles on its site, as F does in Cu, whose 24 orientations could as well count as one. The guests may not move fast enough to reach it.", "log10_at_100_°C": {"r²SCAN": 2.2, "PBEsol": 2.2, "RPBE": 2.0}, "log10_at_400_°C": {"r²SCAN": 1.5, "PBEsol": 1.5, "RPBE": 1.4}}, "atoms_near_r²SCAN's_lowest_pair_Å": "Ti 0.00 0.00 0.00; Ti 1.21 1.21 2.37; Cu -0.94 2.15 -1.25; Cu 2.15 -0.93 3.61; Cu -0.93 2.15 3.61; Cu 2.15 -0.94 -1.25; Cu -0.98 2.19 1.18; Cu 2.19 -0.98 1.18; Al -1.93 -1.93 -0.02; Al 3.14 3.14 2.38; Al 0.11 0.11 4.77; Al 1.11 1.11 -2.40; Al -1.77 0.13 2.37; Al 2.98 1.08 -0.01; Al 0.13 -1.77 2.37; Al 1.08 2.98 -0.01; Al 0.08 -1.82 -2.41; Al -1.82 0.08 -2.41; Al 3.04 1.14 4.77; Al 1.14 3.04 4.77; Al -2.93 1.16 -0.03; Al 4.15 0.05 2.40; Al 0.05 4.15 2.40; Al 1.16 -2.93 -0.03", "doubts": ["Some of these results are doubtful; see the notes after them."], "notes_on_the_results": {"doubts": ["At 2.72, 3.37 and 5.04 Å, the correction to the densest mesh is over half the size of r²SCAN's binding energy, and a denser one could change it again. The methods share that correction, so their agreement doesn't test it."]}, "run_times": ["a reference's energy against its size, by r²SCAN in VASP, 3 runs (4 to 6 atoms): 88 to 1,612 s each on 32 vCPUs (AMD EPYC).", "a reference's energy against its size, by PBEsol in VASP (6 atoms): 805 s on 32 vCPUs (AMD EPYC).", "a reference's energy against its size, by RPBE in VASP (6 atoms): 822 s on 32 vCPUs (AMD EPYC).", "a relaxation by r²SCAN at the quick settings, in VASP, 7 runs (96 atoms): 474 to 1,686 s each on 32 vCPUs (AMD EPYC, Intel Xeon).", "the strained host, for its stiffness, by r²SCAN in VASP, 6 runs (6 atoms): 891 to 1,284 s each on 32 vCPUs (AMD EPYC).", "tests of the perfect cell for a distortion and a moment, by r²SCAN in VASP (96 atoms): 3,405 s on 32 vCPUs (Intel Xeon).", "a single point by r²SCAN at the final settings, and on a denser mesh with its density held, in VASP, 7 runs (96 atoms): 1,790 to 17,360 s each on 32 vCPUs (AMD EPYC, Intel Xeon).", "a search with the learned potential PET-MAD, 3 runs: 33 to 54 s each on 8 vCPUs (AMD EPYC, Intel Xeon).", "a single point by PBEsol at the final settings, in VASP, 6 runs (96 atoms): 481 to 3,941 s each on 32 vCPUs (AMD EPYC, Intel Xeon).", "a single point by RPBE at the final settings, in VASP, 6 runs (96 atoms): 765 to 4,062 s each on 32 vCPUs (AMD EPYC)."]}